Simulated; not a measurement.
{"formula": "EuPd(IO3)4", "space_group": "P1", "property": "plasma frequency and Fermi velocity", "method": {"name": "r²SCAN", "program": "The DFT code and BoltzTraP2 26.3.1", "known_error": "In our tests on 28 metals, its plasma frequencies missed the measured ones by 13% in the median and were mostly too high, most of all in the magnets Fe and FeSn, at 1.7 and 2.6 times the measured."}, "notes": ["BoltzTraP2 interpolated the bands from 1106 irreducible k-points. The sums over the Fermi surface are at 300 K, without spin–orbit coupling. The plasma frequency is Drude's, unscreened. All electrons are taken to have one mean free path λ, which isn't calculated. Correlations that make electrons heavier are left out.", "r²SCAN puts europium's filled 4f states too high, so the real crystal may be a semiconductor, with no Fermi surface.", "These are the figures of the magnetic order that is given, and can change much with that order.", "The remaining notes are on the crystal's structure and ground state.", "r²SCAN can make the volume of a compound of divalent Eu 5% too small.", "r²SCAN can choose the wrong magnetic order in a metal."], "caution": "Some of these results are doubtful; see the notes after them.", "structure": {"cell": {"a": 5.617, "b": 7.164, "c": 8.226, "alpha": 105.65, "beta": 96.84, "gamma": 111.57}, "sites": [["Eu", "1a", -0.0004, 0.0001, 0.0129], ["Pd", "1a", 0.2123, 0.0087, 0.459], ["I", "1a", 0.3075, 0.6377, 0.1708], ["I", "1a", 0.3112, 0.7127, 0.6977], ["I", "1a", 0.612, 0.3511, 0.8415], ["I", "1a", 0.6967, 0.3099, 0.3253], ["O", "1a", 0.0269, 0.3766, 0.0769], ["O", "1a", 0.0886, 0.7758, 0.2221], ["O", "1a", 0.0908, 0.8122, 0.6006], ["O", "1a", 0.1811, 0.7307, 0.8916], ["O", "1a", 0.3, 0.2539, 0.6808], ["O", "1a", 0.3365, 0.1999, 0.3128], ["O", "1a", 0.4197, 0.6369, 0.3848], ["O", "1a", 0.4575, 0.2804, 0.0129], ["O", "1a", 0.6137, 0.9588, 0.7848], ["O", "1a", 0.6459, 0.6257, 0.9064], ["O", "1a", 0.7174, 0.0597, 0.2209], ["O", "1a", 0.8199, 0.3512, 0.5508]], "relaxed_in": "r²SCAN", "starting_structure": "a guess, made by putting other elements into another crystal's structure, and relaxing or resizing it with learned potentials"}, "values": {"plasma_frequency_eV": 0.33, "rms_fermi_velocity_1e5_m_per_s": 0.4, "resistivity_times_mean_free_path_1e-16_ohm_m2": 231, "lowest_plasma_frequency_eV": 0.15, "highest_plasma_frequency_eV": 0.53, "resistivity_times_mean_free_path_along_best_axis_1e-16_ohm_m2": 106, "resistivity_times_mean_free_path_along_worst_axis_1e-16_ohm_m2": 648, "spin_polarisation_of_current_percent": 100}, "ground_state": {"method": "r²SCAN", "program": "dft", "energy_above_hull_meV_per_atom": 45, "magnetic_order": "ferromagnetic", "kind_of_order_is_decided_in_this_method": false}, "notes_on_the_results": {"notes": ["The plasma frequency is 0.53 eV at 4° from c, 0.19 at 20° from [110] and 0.15 at 10° from [1−10], with a root mean square of 0.33.", "The resistivity times λ is 106 × 10⁻¹⁶ Ω m² at 6° from c, 505 at 15° from the normal to the bc plane and 648 at 18° from [1−10], with a harmonic mean of 231.", "The mean plasma frequency is 0.33 eV for the majority spin and 0.00 eV for the minority spin, which add in squares. In these sums the two spins have 0.44 and 0.00 states per eV and atom. With one relaxation time, the current's spin polarisation is 100%, in favour of the majority spin.", "A plasma frequency under 0.2 eV may be mostly the k-mesh's noise.", "The remaining notes are on the crystal's structure and ground state.", "The magnetic order is undecided, since the lowest states are too close to rank with confidence.", "r²SCAN puts europium's filled 4f states too high, which often closes a gap, and then makes its magnetic order unreliable. In that functional the crystal's electrons nearly fill whole bands, so the real one may well be a semiconductor.", "The ground state leaves out spin–orbit coupling, which would change its few states at the Fermi level."]}, "run_times": {"this_property": ["r²SCAN single point with band energies, 6 runs (18 atoms, 378 k-points, spin-polarised): from 3.7 min (bands at 158 k-points) to 6.3 min (bands at 553 k-points) on 16 vCPUs (Intel Xeon), summing to 28 min.", "BoltzTraP2, band interpolation and Boltzmann transport, 3 runs (18 atoms, 7 bands): from 3 s (158 irreducible k-points) to 6 s (1,106 irreducible k-points) on 4 vCPUs (AMD EPYC), summing to 13 s.", "Together these used 7.6 vCPU-hours."]}}